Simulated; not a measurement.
{"material": "Cmcm TaB(111) on R-3m GaGeTe(0001)", "family": "metals on semiconductors and insulators", "design": {"substrate": "GaGeTe", "film": "TaB", "fit": 1}, "method": "One abrupt interface between two stoichiometric slabs in vacuum, at 0 K, with the film strained to the substrate. Indices are on the axes of each space group's standard setting. Each crystal was relaxed beforehand in r²SCAN+rVV10 in VASP. The learned potential PET-MAD ranked its faces and endings, and with D3 chose the arrangement, and but for magnetic metals and some other magnets set the film's thinning and inner displacements and each slab's far face, which DFT holds as they are. r²SCAN+rVV10 in our DFT code (PAW, 480 eV, dipole correction) relaxed up to 6 Å on each side of the interface, and the same atoms of each slab alone, for up to three pairs of endings. The values are those of the pair with the highest work of separation less the cost of its two cuts, which is the potential's less what the bare slabs gain in DFT. Band edges are those of the unstrained bulk crystals in HSE06, plus any spin–orbit shift from r²SCAN in VASP, lined up by the atoms' potentials in each slab's middle, and followed to the interface along any field there.", "check_against_measurements": {"summary": "The barriers were compared with published measurements on 249 pairs, whatever face was measured and with a pair's two barriers related by its measured gap, and were 0.45 eV off for electrons and 0.53 for holes (root mean square), with the largest misses on wide gaps. Their differences between two substrates under one metal beat predicting none, though for electrons only narrowly without the gaps of over 5 eV, but those between two metals on one substrate didn't: they were 0.44 eV off against 0.38, though 70% of those measured at 0.2 eV or more had the right sign. The works were compared with those of 62 pairs, mostly from liquid drops on ceramics or glass and then raised by 28% (the median by which the solid metals' calculated surface energies exceed their liquids' measured surface tensions), and were 0.76 J/m² too high on average, most of all on nitrides, SiC and diamond, and their differences were worse than predicting none (1.04 against 0.54 J/m²). The dipole is unchecked. Where two metals' barriers were calculated to differ by 0.65 eV or more, the measured difference was typically a third of that, so a ranking of metals is the calculation's, and may not hold in real contacts. The 25 electron barriers that were calculated at 0.6 eV or less, with 1.5 eV or more for holes, were 0.5 eV too low on average. About a fifth of the library was added after this comparison: most of its magnets, ordered alloys and semimetals, every crystal of over 24 atoms, and those with Pr, Nd or a noble gas. Eleven electron barriers with those metals, seven of them Cr's, were then 0.77 eV off, or 0.43 without Cr on BN, which was 2.2 eV too low. Three more were stopped unfinished.", "properties": {"electron barrier": {"bar": "missed, with an error in a change of substrate of 0.63 eV, against a bar of 0.40 and 1.31 for predicting no change", "least_change_taken_as_resolved": "0.65 eV"}, "hole barrier": {"bar": "missed, with an error in a change of substrate of 0.80 eV, against a bar of 0.40 and 1.71 for predicting no change", "least_change_taken_as_resolved": "0.8 eV"}}, "failed": {"a barrier's change between two metals on one substrate": "an error of 0.44 eV, against a bar of 0.40 and 0.38 for predicting no change", "work of separation": "an error in a change of 1.04 J/m², against a bar of 0.45 and 0.54 for predicting no change"}}, "known_limit": "Against measurements of liquid metals on crystals with a gap, this method's works of separation did worse than predicting no change. They are those of ideal, clean faces, and can be many times the measured ones, above all on diamond, SiC and nitrides. Our DFT code often warns that a k-mesh, which is shifted off Γ, lacks the crystal's symmetry. For 107 bulk crystals with that warning, the HSE06 gaps were within 0.1 eV of VASP's. Its effect on the slabs is untested.", "warnings": ["Spin–orbit coupling may close or invert GaGeTe's gap, which these edges don't allow for, so they may be out by a few tenths of an eV.", "Nothing tests how far the two crystals would react in time, or whether this interface could be grown. Other faces, endings or oxygen contents can give very different values."], "caution": "Some of these results are doubtful; see the notes after them.", "substrate": {"formula": "GaGeTe", "space_group": "R-3m", "lattice_lengths_A": [4.054, 4.054, 35.182], "face": "(0001)", "cells_in_the_ending": 1, "outer_planes_before_relaxing": "Te, Ga at 1.3 Å", "on_the_relaxed_bare_face": "each element's outermost atom lies at a depth of 0.0 Å for Te, 1.3 Å for Ga and 3.7 Å for Ge", "hse06_gap_eV": 0.8, "r2scan_rvv10_gap_without_spin_orbit_coupling_eV": 0.51, "spin_orbit_coupling_included": true, "bare_ionisation_energy_eV": 4.62, "bare_electron_affinity_eV": 3.82}, "film": {"formula": "TaB", "space_group": "Cmcm", "lattice_lengths_A": [3.273, 8.664, 3.15], "face": "(111)", "cells_in_the_ending": 1, "outer_planes_before_relaxing": "TaB, TaB at 0.7 Å, TaB at 2.3 Å, TaB at 2.9 Å", "on_the_relaxed_bare_face": "each element's outermost atom lies at a depth of 0.0 Å for B and 0.1 Å for Ta", "note": "The lattice lengths are the unstrained crystal's, and the bare levels the strained film's.", "bare_work_function_eV": 4.38}, "fit": "5 cells of TaB(111) on 7 of GaGeTe(0001), with [3-1-2] along [10-10], in 99.6 Å² and 204 atoms; the film is strained by +1.6% and −3.5% in the plane and +0.5% along its normal", "values": {"electron_barrier_eV": 0.19, "hole_barrier_eV": 0.62, "work_of_separation_J_per_m2": 0.89, "shortest_distance_across_A": 2.8, "interface_dipole_eV": 0.37}, "standard_errors": {"electron_barrier_eV": 0.2, "hole_barrier_eV": 0.2, "interface_dipole_eV": 0.2}, "definitions": {"electron_barrier_eV": "The substrate's conduction edge less the Fermi level.", "hole_barrier_eV": "The Fermi level less the substrate's valence edge.", "work_of_separation_J_per_m2": "The energy to part the interface into two relaxed slabs, with the film still strained.", "shortest_distance_across_A": "The shortest distance between an atom of the substrate and one of the film.", "interface_dipole_eV": "How far joining raises the film's levels against the substrate's, from where a common vacuum level puts them.", "standard_errors": "Rough allowances for tied endings, a field in a slab, charge in r²SCAN's bands or a semimetal's gap on the k-mesh. They aren't statistical, and leave out the method's own error."}, "search": ["the learned potential PET-MAD, with D3's dispersion, relaxed 32 placings, and has a work of separation of 1.11 J/m² for this one", "GaGeTe ends, before relaxing and in one cell of its face, in Te, Ga at 1.3 Å", "TaB ends, before relaxing and in one cell of its face, in TaB, TaB at 0.7 Å, TaB at 2.3 Å, TaB at 2.9 Å"], "other_endings": [], "bonding": "shortest distance across 2.80 Å (Ta–Te, the film's atom first); contacts within 1.17 times their covalent radii and 0.7 Å of both atoms' shortest: Ta–Te 10.0 per nm² at 2.80–3.53 Å", "structure": {"cell_A": [[0.0, 7.022, 0.0], [-14.189, -3.511, 0.0], [0.0, 0.0, 48.0]], "symbols": "Te Ga Ge Ge Ga Te Te Ga Ge Ge Ga Te Te Ga Ge Ge Ga Te Te Ga Ge Ge Ga Te Te Ga Ge Ge Ga Te Te Ga Ge Ge Ga Te Te Ga Ge Ge Ga Te Te Ga Ge Ge Ga Te Te Ga Ge Ge Ga Te Te Ga Ge Ge Ga Te Te Ga Ge Ge Ga Te Te Ga Ge Ge Ga Te Te Ga Ge Ge Ga Te Te Ga Ge Ge Ga Te B Ta Ta B B Ta Ta B B Ta Ta B B Ta Ta B B Ta Ta B B Ta Ta B B Ta Ta B B Ta Ta B B Ta Ta B B Ta Ta B B Ta Ta B B Ta Ta B B Ta Ta B B Ta Ta B B Ta Ta B B Ta Ta B B Ta Ta B B Ta Ta B B Ta Ta B B Ta Ta B B Ta Ta B B Ta Ta B B Ta Ta B B Ta Ta B B Ta Ta B B Ta Ta B B Ta Ta B B Ta Ta B B Ta Ta B B Ta Ta B", "substrate_atoms": 84, "positions_from_the_learned_potential_A": [[-12.15, 0.0, 6.93], [-10.13, 1.17, 8.19], [-10.13, 1.17, 10.61], [-12.16, 2.34, 11.42], [-12.16, 2.34, 13.85], [-10.13, 3.51, 15.11], [-12.16, 2.34, 18.67], [-0.0, 7.02, 19.93], [-10.13, 3.51, 22.36], [-10.16, 1.18, 23.16], [-10.29, 1.21, 25.6], [-12.15, 2.51, 27.1], [-8.1, 0.0, 6.93], [-6.07, 1.17, 8.19], [-6.08, 1.17, 10.61], [-8.11, 2.34, 11.42], [-8.11, 2.34, 13.85], [-6.08, 3.51, 15.11], [-8.11, 2.34, 18.67], [-10.13, 3.51, 19.93], [-6.08, 3.51, 22.36], [-6.07, 1.16, 23.16], [-6.01, 1.09, 25.6], [-8.12, 2.25, 26.75], [-10.13, 3.51, 6.93], [-8.1, 4.68, 8.19], [-8.11, 4.68, 10.61], [-10.13, -1.17, 11.42], [-10.13, -1.17, 13.85], [-8.11, -0.0, 15.11], [-10.13, -1.17, 18.67], [-12.16, -0.0, 19.93], [-8.11, -0.0, 22.36], [-8.11, 4.68, 23.16], [-8.15, 4.63, 25.6], [-10.18, -1.13, 26.83], [-4.05, 0.0, 6.93], [-2.02, 1.17, 8.19], [-2.03, 1.17, 10.61], [-4.05, 2.34, 11.42], [-4.05, 2.34, 13.85], [-2.03, 3.51, 15.11], [-4.05, 2.34, 18.67], [-6.08, 3.51, 19.93], [-2.03, 3.51, 22.36], [-2.02, 1.17, 23.18], [-2.02, 1.21, 25.64], [-4.07, 2.35, 26.99], [-6.07, 3.51, 6.93], [-4.05, 4.68, 8.19], [-4.05, 4.68, 10.61], [-6.08, -1.17, 11.42], [-6.08, -1.17, 13.85], [-4.05, -0.0, 15.11], [-6.08, -1.17, 18.67], [-8.11, -0.0, 19.93], [-4.05, -0.0, 22.36], [-4.04, 4.67, 23.16], [-3.96, 4.65, 25.59], [-6.05, -1.27, 26.81], [-14.18, -3.51, 6.93], [-12.16, -2.34, 8.19], [-12.16, -2.34, 10.61], [-14.19, -1.17, 11.42], [-0.0, 2.34, 13.85], [-12.16, -0.0, 15.11], [-14.19, -1.17, 18.67], [-2.03, 3.51, 19.93], [-12.16, -0.0, 22.36], [-12.17, -2.34, 23.16], [-12.24, -2.28, 25.59], [-0.01, 2.44, 26.97], [-2.02, 3.51, 6.93], [-14.18, 1.17, 8.19], [-14.19, 1.17, 10.61], [-2.03, 5.85, 11.42], [-2.03, 5.85, 13.85], [-0.0, 7.02, 15.11], [-2.03, 5.85, 18.67], [-4.05, -0.0, 19.93], [-0.0, 7.02, 22.36], [-14.19, 1.18, 23.19], [-14.13, 1.24, 25.65], [-2.03, 5.91, 26.95], [-0.96, 0.84, 41.07], [-4.73, -0.55, 40.93], [-1.88, 5.73, 40.46], [-2.73, 0.88, 40.44], [-14.19, 2.17, 38.95], [-0.86, 0.83, 38.74], [-3.72, 0.08, 38.31], [-1.75, 5.76, 38.11], [-1.85, 0.02, 36.75], [-14.06, 2.19, 36.57], [-2.72, 4.94, 36.1], [-3.58, 0.09, 35.91], [-0.84, 4.89, 34.55], [-1.7, 0.04, 34.37], [-4.54, -0.72, 33.9], [-2.56, 4.97, 33.71], [-2.67, 6.25, 32.33], [-0.7, 4.91, 32.14], [-0.72, 0.65, 31.72], [-4.41, -0.69, 31.51], [-1.71, 4.09, 30.07], [-2.53, 6.28, 29.93], [-2.58, 2.03, 29.51], [-0.58, 0.64, 29.44], [-12.31, 0.84, 41.07], [-1.89, 2.96, 40.93], [-13.23, -1.29, 40.46], [-14.08, 0.88, 40.44], [-11.35, -1.34, 38.95], [-12.21, 0.83, 38.74], [-0.88, 3.59, 38.31], [-13.1, -1.27, 38.11], [-13.2, 0.02, 36.75], [-11.22, -1.32, 36.57], [-14.07, -2.08, 36.1], [-0.74, 3.6, 35.91], [-12.19, -2.13, 34.55], [-13.05, 0.04, 34.37], [-1.71, 2.8, 33.89], [-13.92, -2.05, 33.71], [-14.02, -0.77, 32.33], [-12.06, -2.12, 32.15], [-12.07, 0.64, 31.72], [-1.58, 2.82, 31.5], [-13.05, -2.91, 30.08], [-13.9, -0.74, 29.92], [-13.89, 2.04, 29.49], [-11.94, 0.6, 29.44], [-9.47, 4.35, 41.07], [-13.24, 2.96, 40.93], [-10.39, 2.22, 40.46], [-11.24, -2.63, 40.44], [-8.51, 2.17, 38.95], [-9.38, 4.34, 38.74], [-12.23, 3.59, 38.31], [-10.26, 2.25, 38.11], [-10.36, 3.53, 36.75], [-8.38, 2.19, 36.57], [-11.23, 1.43, 36.1], [-12.09, 3.6, 35.91], [-9.35, 1.38, 34.55], [-10.21, 3.55, 34.37], [-13.06, 2.79, 33.89], [-11.08, 1.46, 33.72], [-11.19, 2.74, 32.33], [-9.22, 1.4, 32.16], [-9.23, 4.15, 31.74], [-12.94, 2.81, 31.5], [-10.2, 0.6, 30.04], [-11.06, 2.78, 29.97], [-11.02, -1.49, 29.52], [-9.1, 4.15, 29.44], [-6.63, 0.84, 41.07], [-10.41, -0.55, 40.93], [-7.55, -1.29, 40.46], [-8.41, 0.88, 40.44], [-5.67, -1.34, 38.95], [-6.54, 0.83, 38.74], [-9.39, 0.08, 38.31], [-7.42, -1.27, 38.11], [-7.52, 0.02, 36.75], [-5.54, -1.32, 36.57], [-8.39, 4.94, 36.1], [-9.25, 0.09, 35.91], [-6.51, 4.89, 34.55], [-7.37, 0.04, 34.37], [-10.23, -0.72, 33.9], [-8.24, 4.97, 33.72], [-8.35, -0.77, 32.35], [-6.37, 4.91, 32.16], [-6.4, 0.65, 31.74], [-10.1, -0.7, 31.52], [-7.37, 4.11, 30.05], [-8.22, -0.73, 30.01], [-8.2, 2.02, 29.53], [-6.28, 0.65, 29.45], [-3.8, 4.35, 41.07], [-7.57, 2.96, 40.93], [-4.72, 2.22, 40.46], [-5.57, 4.39, 40.44], [-2.84, 2.17, 38.95], [-3.7, 4.34, 38.74], [-6.56, 3.59, 38.31], [-4.58, 2.25, 38.11], [-4.69, 3.53, 36.75], [-2.71, 2.19, 36.57], [-5.56, 1.43, 36.1], [-6.42, 3.6, 35.91], [-3.67, 1.38, 34.55], [-4.54, 3.55, 34.37], [-7.38, 2.79, 33.9], [-5.4, 1.46, 33.72], [-5.51, 2.74, 32.34], [-3.53, 1.4, 32.15], [-3.56, 4.16, 31.74], [-7.25, 2.82, 31.53], [-4.54, 0.58, 30.07], [-5.38, 2.77, 29.98], [-5.4, 5.53, 29.54], [-3.44, 4.17, 29.46]], "relaxed_positions_A": [[-12.15, 0.0, 6.93], [-10.13, 1.17, 8.19], [-10.13, 1.17, 10.61], [-12.16, 2.34, 11.42], [-12.16, 2.34, 13.85], [-10.13, 3.51, 15.11], [-12.16, 2.34, 18.67], [0.0, 7.02, 19.93], [-10.13, 3.51, 22.36], [-10.15, 1.18, 23.16], [-10.27, 1.2, 25.61], [-12.21, 2.48, 27.02], [-8.1, 0.0, 6.93], [-6.07, 1.17, 8.19], [-6.08, 1.17, 10.61], [-8.11, 2.34, 11.42], [-8.11, 2.34, 13.85], [-6.08, 3.51, 15.11], [-8.11, 2.34, 18.67], [-10.13, 3.51, 19.93], [-6.08, 3.51, 22.36], [-6.07, 1.17, 23.16], [-6.0, 1.07, 25.59], [-8.1, 2.24, 26.76], [-10.13, 3.51, 6.93], [-8.1, 4.68, 8.19], [-8.11, 4.68, 10.61], [-10.13, -1.17, 11.42], [-10.13, -1.17, 13.85], [-8.11, 0.0, 15.11], [-10.13, -1.17, 18.67], [-12.16, 0.0, 19.93], [-8.11, 0.0, 22.36], [-8.11, 4.68, 23.16], [-8.14, 4.64, 25.6], [-10.22, -1.17, 26.8], [-4.05, 0.0, 6.93], [-2.02, 1.17, 8.19], [-2.03, 1.17, 10.61], [-4.05, 2.34, 11.42], [-4.05, 2.34, 13.85], [-2.03, 3.51, 15.11], [-4.05, 2.34, 18.67], [-6.08, 3.51, 19.93], [-2.03, 3.51, 22.36], [-2.0, 1.17, 23.16], [-1.93, 1.14, 25.6], [-3.96, 2.27, 26.89], [-6.07, 3.51, 6.93], [-4.05, 4.68, 8.19], [-4.05, 4.68, 10.61], [-6.08, -1.17, 11.42], [-6.08, -1.17, 13.85], [-4.05, 0.0, 15.11], [-6.08, -1.17, 18.67], [-8.11, 0.0, 19.93], [-4.05, 0.0, 22.36], [-4.04, 4.67, 23.15], [-3.87, 4.62, 25.58], [-5.98, -1.32, 26.78], [-14.18, -3.51, 6.93], [-12.16, -2.34, 8.19], [-12.16, -2.34, 10.61], [-14.19, -1.17, 11.42], [0.0, 2.34, 13.85], [-12.16, 0.0, 15.11], [-14.19, -1.17, 18.67], [-2.03, 3.51, 19.93], [-12.16, 0.0, 22.36], [-12.17, -2.35, 23.14], [-12.3, -2.29, 25.56], [0.0, 2.46, 26.99], [-2.02, 3.51, 6.93], [-14.18, 1.17, 8.19], [-14.19, 1.17, 10.61], [-2.03, 5.85, 11.42], [-2.03, 5.85, 13.85], [0.0, 7.02, 15.11], [-2.03, 5.85, 18.67], [-4.05, 0.0, 19.93], [0.0, 7.02, 22.36], [-14.19, 1.18, 23.15], [-14.18, 1.22, 25.61], [-2.0, 5.9, 27.02], [-0.98, 0.86, 41.12], [-4.75, -0.52, 40.98], [-1.9, 5.75, 40.51], [-2.75, 0.9, 40.49], [-14.21, 2.19, 39.0], [-0.88, 0.85, 38.79], [-3.74, 0.1, 38.36], [-1.77, 5.78, 38.16], [-1.87, 0.04, 36.79], [-14.08, 2.21, 36.61], [-2.74, 4.97, 36.15], [-3.6, 0.12, 35.96], [-0.86, 4.92, 34.6], [-1.72, 0.06, 34.41], [-4.56, -0.7, 33.95], [-2.58, 4.99, 33.76], [-2.69, 6.28, 32.38], [-0.71, 4.93, 32.18], [-0.73, 0.67, 31.75], [-4.42, -0.67, 31.55], [-1.7, 4.11, 30.08], [-2.56, 6.3, 29.99], [-2.61, 2.06, 29.51], [-0.6, 0.65, 29.48], [-12.33, 0.86, 41.12], [-1.91, 2.99, 40.98], [-13.25, -1.27, 40.51], [-14.1, 0.9, 40.49], [-11.37, -1.32, 39.0], [-12.23, 0.85, 38.79], [-0.9, 3.61, 38.36], [-13.12, -1.24, 38.16], [-13.22, 0.04, 36.79], [-11.24, -1.3, 36.61], [-14.09, -2.05, 36.15], [-0.76, 3.63, 35.96], [-12.21, -2.11, 34.6], [-13.07, 0.06, 34.41], [-1.73, 2.82, 33.94], [-13.94, -2.03, 33.75], [-14.04, -0.75, 32.37], [-12.07, -2.09, 32.19], [-12.09, 0.66, 31.75], [-1.58, 2.84, 31.54], [-13.04, -2.89, 30.08], [-13.92, -0.72, 29.97], [-13.89, 2.06, 29.49], [-11.93, 0.64, 29.48], [-9.49, 4.37, 41.12], [-13.26, 2.99, 40.98], [-10.41, 2.24, 40.51], [-11.26, -2.61, 40.49], [-8.53, 2.19, 39.0], [-9.4, 4.36, 38.79], [-12.25, 3.61, 38.36], [-10.28, 2.27, 38.16], [-10.38, 3.55, 36.79], [-8.4, 2.21, 36.61], [-11.25, 1.46, 36.15], [-12.11, 3.63, 35.96], [-9.37, 1.41, 34.6], [-10.23, 3.58, 34.41], [-13.08, 2.82, 33.95], [-11.1, 1.48, 33.76], [-11.21, 2.76, 32.39], [-9.24, 1.42, 32.2], [-9.25, 4.17, 31.77], [-12.94, 2.84, 31.54], [-10.19, 0.64, 30.05], [-11.07, 2.8, 30.04], [-11.0, -1.46, 29.52], [-9.09, 4.19, 29.49], [-6.65, 0.86, 41.12], [-10.43, -0.52, 40.98], [-7.57, -1.27, 40.51], [-8.43, 0.9, 40.49], [-5.69, -1.32, 39.0], [-6.56, 0.85, 38.79], [-9.41, 0.1, 38.36], [-7.44, -1.24, 38.16], [-7.54, 0.04, 36.79], [-5.56, -1.3, 36.61], [-8.41, 4.97, 36.15], [-9.27, 0.12, 35.96], [-6.53, 4.92, 34.6], [-7.39, 0.06, 34.41], [-10.25, -0.7, 33.96], [-8.27, 4.99, 33.76], [-8.37, -0.75, 32.41], [-6.39, 4.93, 32.2], [-6.41, 0.67, 31.78], [-10.11, -0.67, 31.56], [-7.36, 4.15, 30.06], [-8.22, -0.7, 30.08], [-8.19, 2.05, 29.55], [-6.28, 0.7, 29.49], [-3.82, 4.37, 41.12], [-7.59, 2.99, 40.98], [-4.74, 2.24, 40.51], [-5.59, 4.41, 40.49], [-2.86, 2.19, 39.0], [-3.72, 4.36, 38.79], [-6.58, 3.61, 38.36], [-4.6, 2.27, 38.16], [-4.7, 3.55, 36.79], [-2.73, 2.21, 36.61], [-5.58, 1.46, 36.15], [-6.44, 3.63, 35.96], [-3.69, 1.41, 34.6], [-4.56, 3.58, 34.41], [-7.41, 2.82, 33.96], [-5.42, 1.48, 33.76], [-5.53, 2.76, 32.4], [-3.55, 1.42, 32.18], [-3.57, 4.18, 31.77], [-7.26, 2.84, 31.57], [-4.54, 0.62, 30.08], [-5.39, 2.8, 30.07], [-5.41, 5.57, 29.54], [-3.47, 4.19, 29.5]], "largest_force_eV_per_A": 0.04}, "notes_on_the_results": {"warnings": ["The Fermi level has reached r²SCAN's own conduction band, whose carriers hold it back, so the barriers are less sure. The edges are read just behind the relaxed atoms."]}, "run_times": ["structure search with the learned potential PET-MAD and D3 (204 atoms): 217 s on 16 vCPUs (AMD EPYC).", "r²SCAN+rVV10 potentials and edges of a bulk crystal in our DFT code (6 atoms): 5 s on 16 vCPUs (AMD EPYC).", "HSE06 band edges of a bulk crystal in our DFT code (6 atoms): 15 s on 16 vCPUs (AMD EPYC).", "r²SCAN+rVV10 relaxation of a slab in our DFT code, 3 runs (84 to 204 atoms): 156 to 959 s each on 16 vCPUs (AMD EPYC, Intel Xeon).", "r²SCAN+rVV10 single point of a slab in our DFT code (204 atoms): 234 s on 60 vCPUs (AMD EPYC).", "r²SCAN+rVV10 single point of a slab in our DFT code, 2 runs (84 to 120 atoms): 103 to 105 s each on 16 vCPUs (AMD EPYC)."]}